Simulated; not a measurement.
{"material": "I4/mmm SrGa₄(101) on P6₃/mmc WS₂(0001)", "family": "metals on semiconductors and insulators", "design": {"substrate": "WS2", "film": "SrGa4", "fit": 1}, "method": "One abrupt interface between two stoichiometric slabs in vacuum, at 0 K, with the film strained to the substrate. Indices are on the axes of each space group's standard setting. Each crystal was relaxed beforehand in r²SCAN+rVV10 in VASP. The learned potential PET-MAD ranked its faces and endings, and with D3 chose the arrangement, and but for magnetic metals and some other magnets set the film's thinning and inner displacements and each slab's far face, which DFT holds as they are. r²SCAN+rVV10 in our DFT code (PAW, 480 eV, dipole correction) relaxed up to 6 Å on each side of the interface, and the same atoms of each slab alone, for up to three pairs of endings. The values are those of the pair with the highest work of separation less the cost of its two cuts, which is the potential's less what the bare slabs gain in DFT. Band edges are those of the unstrained bulk crystals in HSE06, plus any spin–orbit shift from r²SCAN in VASP, lined up by the atoms' potentials in each slab's middle, and followed to the interface along any field there.", "check_against_measurements": {"summary": "The barriers were compared with published measurements on 249 pairs, whatever face was measured and with a pair's two barriers related by its measured gap, and were 0.45 eV off for electrons and 0.53 for holes (root mean square), with the largest misses on wide gaps. Their differences between two substrates under one metal beat predicting none, though for electrons only narrowly without the gaps of over 5 eV, but those between two metals on one substrate didn't: they were 0.44 eV off against 0.38, though 70% of those measured at 0.2 eV or more had the right sign. The works were compared with those of 62 pairs, mostly from liquid drops on ceramics or glass and then raised by 28% (the median by which the solid metals' calculated surface energies exceed their liquids' measured surface tensions), and were 0.76 J/m² too high on average, most of all on nitrides, SiC and diamond, and their differences were worse than predicting none (1.04 against 0.54 J/m²). The dipole is unchecked. Where two metals' barriers were calculated to differ by 0.65 eV or more, the measured difference was typically a third of that, so a ranking of metals is the calculation's, and may not hold in real contacts. The 25 electron barriers that were calculated at 0.6 eV or less, with 1.5 eV or more for holes, were 0.5 eV too low on average. About a fifth of the library was added after this comparison: most of its magnets, ordered alloys and semimetals, every crystal of over 24 atoms, and those with Pr, Nd or a noble gas. Eleven electron barriers with those metals, seven of them Cr's, were then 0.77 eV off, or 0.43 without Cr on BN, which was 2.2 eV too low. Three more were stopped unfinished.", "properties": {"electron barrier": {"bar": "missed, with an error in a change of substrate of 0.63 eV, against a bar of 0.40 and 1.31 for predicting no change", "least_change_taken_as_resolved": "0.65 eV"}, "hole barrier": {"bar": "missed, with an error in a change of substrate of 0.80 eV, against a bar of 0.40 and 1.71 for predicting no change", "least_change_taken_as_resolved": "0.8 eV"}}, "failed": {"a barrier's change between two metals on one substrate": "an error of 0.44 eV, against a bar of 0.40 and 0.38 for predicting no change", "work of separation": "an error in a change of 1.04 J/m², against a bar of 0.45 and 0.54 for predicting no change"}}, "known_limit": "Against measurements of liquid metals on crystals with a gap, this method's works of separation did worse than predicting no change. They are those of ideal, clean faces, and can be many times the measured ones, above all on diamond, SiC and nitrides.", "warnings": ["Nothing tests how far the two crystals would react in time, or whether this interface could be grown. Other faces, endings or oxygen contents can give very different values."], "substrate": {"formula": "WS2", "space_group": "P6_3/mmc", "lattice_lengths_A": [3.167, 3.167, 12.419], "face": "(0001)", "cells_in_the_ending": 1, "outer_planes_before_relaxing": "S, W at 1.6 Å", "on_the_relaxed_bare_face": "each element's outermost atom lies at a depth of 0.0 Å for S and 1.6 Å for W", "hse06_gap_eV": 1.5, "r2scan_rvv10_gap_without_spin_orbit_coupling_eV": 1.11, "spin_orbit_coupling_included": true, "bare_ionisation_energy_eV": 5.46, "bare_electron_affinity_eV": 3.95}, "film": {"formula": "SrGa4", "space_group": "I4/mmm", "lattice_lengths_A": [4.405, 4.405, 10.643], "face": "(101)", "cells_in_the_ending": 1, "outer_planes_before_relaxing": "Sr, Ga at 1.0 Å, Ga at 1.6 Å, Ga at 2.5 Å", "on_the_relaxed_bare_face": "each element's outermost atom lies at a depth of 0.0 Å for Sr and 0.6 Å for Ga", "note": "The lattice lengths are the unstrained crystal's, and the bare levels the strained film's.", "bare_work_function_eV": 2.44}, "fit": "3 cells of SrGa₄(101) on 8 of WS₂(0001), with [1-3-1] along [5-4-10], in 69.5 Å² and 141 atoms; the film is strained by −4.1% and −4.7% in the plane and +4.7% along its normal", "values": {"electron_barrier_eV": 0.38, "hole_barrier_eV": 1.13, "work_of_separation_J_per_m2": 0.75, "shortest_distance_across_A": 3.0, "interface_dipole_eV": -1.89}, "standard_errors": {}, "definitions": {"electron_barrier_eV": "The substrate's conduction edge less the Fermi level.", "hole_barrier_eV": "The Fermi level less the substrate's valence edge.", "work_of_separation_J_per_m2": "The energy to part the interface into two relaxed slabs, with the film still strained.", "shortest_distance_across_A": "The shortest distance between an atom of the substrate and one of the film.", "interface_dipole_eV": "How far joining raises the film's levels against the substrate's, from where a common vacuum level puts them."}, "search": ["the learned potential PET-MAD, with D3's dispersion, relaxed 48 placings of 3 pairs of endings, and has a work of separation of 1.13 J/m² for this one", "WS₂ ends, before relaxing and in one cell of its face, in S, W at 1.6 Å", "SrGa₄ ends, before relaxing and in one cell of its face, in Sr, Ga at 1.0 Å, Ga at 1.6 Å, Ga at 2.5 Å"], "other_endings": ["in the same DFT with SrGa₄ ending in Ga, Ga at 0.5 Å, Ga at 1.5 Å, Ga at 2.0 Å, which ranks 0.35 J/m² behind: electron barrier 0.43 eV, hole barrier 1.08 eV, dipole −0.02 eV and work of separation 0.41 J/m², with a bare work function of 4.36 eV for SrGa₄ and Ga–S nearest across (its joined cell's furthest atom, of Ga, moved 0.15 Å)", "in the same DFT with SrGa₄ ending in Ga, Ga at 0.5 Å, Sr at 1.6 Å, Ga at 2.6 Å, which ranks 0.49 J/m² behind: electron barrier 0.45 eV, hole barrier 1.05 eV, dipole −0.02 eV and work of separation 0.38 J/m², with a bare work function of 4.39 eV for SrGa₄ and Ga–S nearest across (its joined cell's furthest atom, of Ga, moved 0.68 Å)"], "bonding": "shortest distance across 3.00 Å (Sr–S, the film's atom first); contacts within 1.17 times their covalent radii and 0.7 Å of both atoms' shortest: Sr–S 10.1 per nm² at 3.00–3.31 Å", "structure": {"cell_A": [[-1.584, 8.229, 0.0], [-7.919, -2.743, 0.0], [0.0, 0.0, 50.4]], "symbols": "S W S S W S S W S S W S S W S S W S S W S S W S S W S S W S S W S S W S S W S S W S S W S S W S S W S S W S S W S S W S S W S S W S S W S S W S S W S S W S S W S S W S S W S S W S S W S S W S Ga Ga Ga Ga Sr Ga Ga Ga Ga Sr Ga Ga Ga Ga Sr Ga Ga Ga Ga Sr Ga Ga Ga Ga Sr Ga Ga Ga Ga Sr Ga Ga Ga Ga Sr Ga Ga Ga Ga Sr Ga Ga Ga Ga Sr", "substrate_atoms": 96, "positions_from_the_learned_potential_A": [[-4.75, 0.91, 7.31], [-6.34, 1.83, 8.87], [-4.75, 0.91, 10.43], [-6.33, 1.83, 13.49], [-4.75, 0.91, 15.05], [-6.33, 1.83, 16.61], [-4.75, 0.91, 19.69], [-6.33, 1.83, 21.26], [-4.75, 0.91, 22.82], [-6.33, 1.83, 25.87], [-4.76, 0.91, 27.43], [-6.34, 1.82, 29.0], [-6.33, 3.66, 7.31], [-7.92, 4.57, 8.87], [-6.33, 3.66, 10.43], [-7.92, 4.57, 13.49], [-6.33, 3.66, 15.05], [-7.92, 4.57, 16.61], [-6.33, 3.66, 19.69], [-7.92, 4.57, 21.26], [-6.33, 3.66, 22.82], [-7.91, 4.57, 25.87], [-6.33, 3.66, 27.45], [-7.93, 4.57, 29.0], [-1.58, 0.91, 7.31], [-3.17, 1.83, 8.87], [-1.58, 0.91, 10.43], [-3.17, 1.83, 13.49], [-1.58, 0.91, 15.05], [-3.17, 1.83, 16.61], [-1.58, 0.91, 19.69], [-3.17, 1.83, 21.26], [-1.58, 0.91, 22.82], [-3.17, 1.82, 25.86], [-1.58, 0.9, 27.43], [-3.16, 1.82, 28.98], [-3.17, 3.66, 7.31], [-4.75, 4.57, 8.87], [-3.17, 3.66, 10.43], [-4.75, 4.57, 13.49], [-3.17, 3.66, 15.05], [-4.75, 4.57, 16.61], [-3.17, 3.66, 19.69], [-4.75, 4.57, 21.26], [-3.17, 3.66, 22.82], [-4.76, 4.57, 25.88], [-3.17, 3.65, 27.43], [-4.74, 4.56, 29.03], [-4.75, 6.4, 7.31], [-4.75, -0.92, 8.87], [-4.75, 6.4, 10.43], [-4.75, -0.91, 13.49], [-4.75, 6.4, 15.05], [-4.75, -0.91, 16.61], [-4.75, 6.4, 19.69], [-4.75, -0.91, 21.26], [-4.75, 6.4, 22.82], [-4.75, -0.92, 25.88], [-4.75, 6.39, 27.46], [-4.76, -0.91, 29.01], [-6.33, -1.83, 7.31], [-7.92, -0.92, 8.87], [-6.33, -1.83, 10.43], [-7.92, -0.91, 13.49], [-6.33, -1.83, 15.05], [-7.92, -0.91, 16.61], [-6.33, -1.83, 19.69], [-7.92, -0.91, 21.26], [-6.33, -1.83, 22.82], [-7.92, -0.92, 25.86], [-6.34, -1.83, 27.43], [-7.94, -0.91, 28.98], [-7.92, 0.91, 7.31], [-1.58, 4.57, 8.87], [-7.92, 0.91, 10.43], [-1.58, 4.57, 13.49], [-7.92, 0.91, 15.05], [-1.58, 4.57, 16.61], [-7.92, 0.91, 19.69], [-1.58, 4.57, 21.26], [-7.92, 0.91, 22.82], [-1.58, 4.57, 25.86], [-7.91, 0.91, 27.43], [-1.58, 4.56, 28.97], [-1.58, 6.4, 7.31], [-3.17, 7.31, 8.87], [-1.58, 6.4, 10.43], [-3.17, 7.31, 13.49], [-1.58, 6.4, 15.05], [-3.17, 7.31, 16.61], [-1.58, 6.4, 19.69], [-3.17, 7.31, 21.26], [-1.58, 6.4, 22.82], [-3.18, 7.3, 25.87], [-1.58, 6.4, 27.43], [-3.16, 7.31, 29.01], [-6.24, 2.82, 43.09], [-8.27, 1.55, 42.64], [-2.31, 5.43, 41.76], [-6.57, 0.57, 40.93], [-7.56, 3.58, 39.94], [-4.8, 1.99, 39.04], [-6.92, 0.77, 38.29], [-0.96, 4.66, 37.41], [-8.87, 4.35, 36.72], [-6.11, 2.75, 35.76], [-1.25, 4.83, 34.76], [-9.21, 4.55, 34.05], [-7.49, 1.09, 33.12], [-7.42, 3.48, 32.55], [-6.64, -1.81, 31.49], [-4.12, 6.48, 43.09], [-6.16, 5.21, 42.64], [-6.54, -1.88, 41.76], [-4.46, 4.23, 40.93], [-3.86, -0.99, 39.94], [-2.69, 5.65, 39.04], [-4.81, 4.43, 38.29], [-6.76, 5.57, 37.41], [-5.18, -0.22, 36.72], [-3.99, 6.41, 35.77], [-7.06, 5.74, 34.8], [-5.52, -0.03, 34.06], [-5.39, 4.77, 33.16], [-3.7, -1.05, 32.58], [-4.67, 1.91, 31.55], [-0.43, 1.9, 43.09], [-2.47, 0.64, 42.64], [-4.42, 1.78, 41.76], [-2.35, 7.89, 40.93], [-1.75, 2.67, 39.94], [-6.91, -1.67, 39.04], [-1.11, -0.14, 38.29], [-3.07, 1.0, 37.41], [-3.07, 3.44, 36.72], [-8.23, -0.9, 35.75], [-3.36, 1.17, 34.77], [-3.4, 3.63, 34.05], [-1.67, 0.23, 33.12], [-1.61, 2.6, 32.47], [-2.6, 5.6, 31.55]], "relaxed_positions_A": [[-4.75, 0.91, 7.31], [-6.34, 1.83, 8.87], [-4.75, 0.91, 10.43], [-6.33, 1.83, 13.49], [-4.75, 0.91, 15.05], [-6.33, 1.83, 16.61], [-4.75, 0.91, 19.69], [-6.33, 1.83, 21.26], [-4.75, 0.91, 22.82], [-6.34, 1.84, 25.9], [-4.75, 0.9, 27.45], [-6.34, 1.83, 29.03], [-6.33, 3.66, 7.31], [-7.92, 4.57, 8.87], [-6.33, 3.66, 10.43], [-7.92, 4.57, 13.49], [-6.33, 3.66, 15.05], [-7.92, 4.57, 16.61], [-6.33, 3.66, 19.69], [-7.92, 4.57, 21.26], [-6.33, 3.66, 22.82], [-7.92, 4.57, 25.88], [-6.35, 3.67, 27.47], [-7.93, 4.57, 29.05], [-1.58, 0.91, 7.31], [-3.17, 1.83, 8.87], [-1.58, 0.91, 10.43], [-3.17, 1.83, 13.49], [-1.58, 0.91, 15.05], [-3.17, 1.83, 16.61], [-1.58, 0.91, 19.69], [-3.17, 1.83, 21.26], [-1.58, 0.91, 22.82], [-3.18, 1.83, 25.89], [-1.6, 0.91, 27.46], [-3.16, 1.83, 29.03], [-3.17, 3.66, 7.31], [-4.75, 4.57, 8.87], [-3.17, 3.66, 10.43], [-4.75, 4.57, 13.49], [-3.17, 3.66, 15.05], [-4.75, 4.57, 16.61], [-3.17, 3.66, 19.69], [-4.75, 4.57, 21.26], [-3.17, 3.66, 22.82], [-4.76, 4.57, 25.9], [-3.18, 3.65, 27.46], [-4.75, 4.57, 29.06], [-4.75, 6.4, 7.31], [-4.75, -0.92, 8.87], [-4.75, 6.4, 10.43], [-4.75, -0.91, 13.49], [-4.75, 6.4, 15.05], [-4.75, -0.91, 16.61], [-4.75, 6.4, 19.69], [-4.75, -0.91, 21.26], [-4.75, 6.4, 22.82], [-4.76, -0.92, 25.88], [-4.77, 6.4, 27.47], [-4.76, -0.91, 29.06], [-6.33, -1.83, 7.31], [-7.92, -0.92, 8.87], [-6.33, -1.83, 10.43], [-7.92, -0.91, 13.49], [-6.33, -1.83, 15.05], [-7.92, -0.91, 16.61], [-6.33, -1.83, 19.69], [-7.92, -0.91, 21.26], [-6.33, -1.83, 22.82], [-7.93, -0.92, 25.89], [-6.33, -1.84, 27.45], [-7.94, -0.91, 29.01], [-7.92, 0.91, 7.31], [-1.58, 4.57, 8.87], [-7.92, 0.91, 10.43], [-1.58, 4.57, 13.49], [-7.92, 0.91, 15.05], [-1.58, 4.57, 16.61], [-7.92, 0.91, 19.69], [-1.58, 4.57, 21.26], [-7.92, 0.91, 22.82], [-1.59, 4.57, 25.89], [-7.92, 0.92, 27.46], [-1.58, 4.56, 29.02], [-1.58, 6.4, 7.31], [-3.17, 7.31, 8.87], [-1.58, 6.4, 10.43], [-3.17, 7.31, 13.49], [-1.58, 6.4, 15.05], [-3.17, 7.31, 16.61], [-1.58, 6.4, 19.69], [-3.17, 7.31, 21.26], [-1.58, 6.4, 22.82], [-3.18, 7.3, 25.9], [-1.58, 6.4, 27.45], [-3.17, 7.31, 29.04], [-6.21, 2.81, 43.11], [-8.25, 1.54, 42.66], [-2.29, 5.42, 41.78], [-6.55, 0.56, 40.95], [-7.53, 3.57, 39.96], [-4.78, 1.98, 39.06], [-6.89, 0.76, 38.31], [-0.93, 4.64, 37.43], [-8.86, 4.34, 36.74], [-6.11, 2.75, 35.79], [-1.27, 4.84, 34.81], [-9.2, 4.55, 34.08], [-7.52, 1.1, 33.16], [-7.42, 3.48, 32.46], [-6.67, -1.79, 31.62], [-4.1, 6.46, 43.11], [-6.14, 5.2, 42.66], [-6.51, -1.89, 41.78], [-4.43, 4.22, 40.95], [-3.84, -1.0, 39.96], [-2.67, 5.63, 39.06], [-4.78, 4.42, 38.31], [-6.74, 5.56, 37.43], [-5.16, -0.23, 36.75], [-4.0, 6.41, 35.79], [-7.08, 5.75, 34.84], [-5.52, -0.04, 34.09], [-5.41, 4.78, 33.19], [-3.7, -1.05, 32.5], [-4.66, 1.91, 31.66], [-0.4, 1.89, 43.11], [-2.44, 0.63, 42.66], [-4.4, 1.76, 41.78], [-2.32, 7.88, 40.95], [-1.72, 2.66, 39.96], [-6.89, -1.68, 39.06], [-1.09, -0.16, 38.31], [-3.04, 0.99, 37.43], [-3.05, 3.43, 36.74], [-8.23, -0.9, 35.78], [-3.38, 1.17, 34.82], [-3.39, 3.62, 34.07], [-1.69, 0.24, 33.16], [-1.6, 2.6, 32.33], [-2.58, 5.59, 31.66]], "largest_force_eV_per_A": 0.025}, "run_times": ["structure search with the learned potential PET-MAD and D3 (141 atoms): 202 s on 16 vCPUs (AMD EPYC).", "r²SCAN+rVV10 potentials and edges of a bulk crystal in our DFT code (6 atoms): 7 s on 16 vCPUs (AMD EPYC).", "HSE06 band edges of a bulk crystal in our DFT code (6 atoms): 10 s on 16 vCPUs (AMD EPYC).", "r²SCAN+rVV10 relaxation of a slab in our DFT code, 7 runs (45 to 141 atoms): 39 to 337 s each on 16 vCPUs (AMD EPYC, Intel Xeon).", "r²SCAN+rVV10 single point of a slab in our DFT code, 7 runs (45 to 141 atoms): 43 to 362 s each on 16 vCPUs (AMD EPYC, Intel Xeon)."]}